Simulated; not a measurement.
{"layers_of": "SiCl", "formula": "SiCl", "series": "Only the coverage changes.", "face": "ScSi(010)", "about": "Part of a network of reactions for the thermal atomic layer deposition of ScSi on itself. The slab was cut from the crystal at rev-vdW-DF2's lattice (a = 3.975, b = 9.870, c = 3.658 Å), and is 7.6 Å thick, with its lowest 50% of atoms held and Sc and Si outermost. In rev-vdW-DF2 it had the lowest surface energy of 26 endings of 9 low-index faces that aren't polar, each in its smallest cell, at chemical potentials midway between those of the film's equilibria with its two neighbouring solids. In rev-vdW-DF2's tests of this slab with Cl, CO and an adatom, a finer k-mesh than the energies' moved an energy of adsorption by up to 0.01 eV (0.6%), a wider cell (where the site was the same) by 0.007 eV (0.3%), and more held layers by 0.02 eV (1.1%), where the percentages are of those energies' mean size. Its low work function can bring the program's warning of density in the vacuum, but 7.5 Å more vacuum moved the energies of HN(CH₃)₂, CH₃ and Br by at most 0.001 eV (0.1% of their binding).", "method": "Plane-wave PAW DFT. rev-vdW-DF2 made the structures and vibrations, from starts that learned potentials proposed, and r²SCAN+rVV10, optB88-vdW and RPBE are single points on those structures. optB88-vdW is close kin to rev-vdW-DF2, so their agreement shows little. RPBE has no dispersion, so it binds large fragments too weakly, to the slab and to each other. A star marks what is adsorbed. Energies are electronic, with no zero-point energy unless they say so. PET-MAD ran with D3 dispersion.", "no_result": "A lone copy gave no energy. In DFT a copy broke up.", "run_times": ["a search for a fragment's layers with the learned potential PET-MAD (76 atoms): 948 s on 16 vCPUs (AMD EPYC).", "anneals by molecular dynamics, and relaxations with a learned potential, and not DFT, 2 runs (66 to 72 atoms): 54 to 119 s each on one shared H100.", "relaxations with a learned potential, and not DFT, 2 runs (66 to 72 atoms): 2 s each on one shared H100.", "rev-vdW-DF2 relaxation of a slab, 2 runs (64 to 66 atoms): 66 to 170 s each on 16 vCPUs (AMD EPYC, Intel Xeon).", "rev-vdW-DF2 single point on a slab, with a search for lower electronic states, 2 runs (64 atoms): 26 to 242 s each on 16 vCPUs (AMD EPYC, Intel Xeon).", "r²SCAN+rVV10 single point on a slab, with a search for lower electronic states (64 atoms): 99 s on 16 vCPUs (AMD EPYC).", "optB88-vdW single point on a slab, with a search for lower electronic states (64 atoms): 34 s on 16 vCPUs (AMD EPYC).", "RPBE single point on a slab, with a search for lower electronic states (64 atoms): 48 s on 16 vCPUs (Intel Xeon)."]}